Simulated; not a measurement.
{"series": "Adsorption of Si(OEt)4 on metals with adsorbed O", "what_changes": "the metal, with its usual cover of O", "about": "These values are gathered from the members' own records, and the series may have further members that aren't given here. A pair of members is compared in the methods that have both. The methods disagree on it if two put it in opposite orders, each by more than any stated margin, and it's otherwise too close to tell if one is within that margin. Signs are counted likewise. A percentage is null where the mean size is within the margin. Agreement between methods doesn't show that they're right.", "quantities": [{"quantity": "adsorption energy, in eV", "methods_and_checks": ["Plane-wave PAW DFT, with one adsorbate in a periodic slab's cell. A learned potential proposed the poses, r²SCAN+rVV10 relaxed the best, and the other functionals took its lowest structure, which they relaxed again on metals and left as it was elsewhere, so another form may be lower in them. Each value is for the lowest structure found in which the adsorbate stays whole, counted from the clean slab and the free adsorbate, and is negative for binding. A member that reacted in every start, or in effect in its lowest structure, is missing. Reactions weren't searched for and no barrier was calculated, so a member with no remark on a lower product may be only metastable too. Members can also differ in their cell, as each one's coverage shows, and unlike surfaces in their slab's thickness and in how fully they're ended."], "members": [{"member": "Mo(110), with half a layer of O in threefold hollows (2×1)", "note": "0.9 per nm²; O bonded to the surface's Mo at 2.51 Å; the search also met a lower product of a reaction, at -2.77 eV in r²SCAN+rVV10; its class is unchecked against measurements", "r²SCAN+rVV10": -1.71, "rev-vdW-DF2": -1.4, "vdW-DF2": -1.22}, {"member": "Ru(0001), with a quarter layer of O in hcp hollows (2×2)", "note": "1.0 per nm²; O bonded to the surface's Ru at 2.42 Å; its class is unchecked against measurements", "r²SCAN+rVV10": -1.61, "rev-vdW-DF2": -1.21, "vdW-DF2": -1.0}, {"member": "W(110), with half a layer of O in threefold hollows (2×1)", "note": "0.9 per nm²; O bonded to the surface's W at 2.52 Å; its class is unchecked against measurements", "r²SCAN+rVV10": -1.56, "rev-vdW-DF2": -1.26, "vdW-DF2": -1.11}, {"member": "Ir(111), with a quarter layer of O in fcc hollows (2×2)", "note": "1.0 per nm²; H partly bonded to the surface's Ir at 2.06 Å; the search also met a lower product of a reaction, at -1.68 eV in r²SCAN+rVV10; its class is unchecked against measurements", "r²SCAN+rVV10": -1.52, "rev-vdW-DF2": -1.2, "vdW-DF2": -0.99}], "agreement": {"margin": 0.05, "all methods": {"on_each_member's_sign": {"agree": 4, "disagree": 0}, "on_each_pair's_order": {"agree": 3, "disagree": 0, "too_close_to_tell": 3}}, "rev-vdW-DF2 against r²SCAN+rVV10": {"on_each_member's_sign": {"agree": 4, "disagree": 0}, "on_each_pair's_order": {"agree": 3, "disagree": 0, "too_close_to_tell": 3}, "mean_difference": 0.333, "mean_absolute_difference_as_percent_of_the_mean_size": 20.8, "mean_absolute_difference_in_changes_between_members_as_percent_of_their_mean_size": 50.0}, "vdW-DF2 against r²SCAN+rVV10": {"on_each_member's_sign": {"agree": 4, "disagree": 0}, "on_each_pair's_order": {"agree": 3, "disagree": 0, "too_close_to_tell": 3}, "mean_difference": 0.52, "mean_absolute_difference_as_percent_of_the_mean_size": 32.5, "mean_absolute_difference_in_changes_between_members_as_percent_of_their_mean_size": 83.9}}}]}